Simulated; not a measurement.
{"material": "I4/mcm SrS₂(112) on R-3m RbHoS₂(10-14)", "family": "junctions of semiconductors and insulators", "design": {"substrate": "RbHoS2", "film": "SrS2", "fit": 1}, "method": "One abrupt interface between two stoichiometric slabs in vacuum, at 0 K, with the film strained to the substrate. Indices are on the axes of each space group's standard setting. Each crystal was relaxed beforehand in r²SCAN+rVV10 in VASP. The learned potential PET-MAD ranked its faces and endings, and with D3 chose the arrangement, and but for magnetic metals and some other magnets set the film's thinning and inner displacements and each slab's far face, which DFT holds as they are. r²SCAN+rVV10 in our DFT code (PAW, 480 eV, dipole correction) relaxed up to 6 Å on each side of the interface, and the same atoms of each slab alone, for up to three pairs of endings. The values are those of the pair with the highest work of separation less the cost of its two cuts, which is the potential's less what the bare slabs gain in DFT. Band edges are those of the unstrained bulk crystals in HSE06, plus any spin–orbit shift from r²SCAN in VASP, lined up by the atoms' potentials in each slab's middle, and followed to the interface along any field there.", "check_against_measurements": {"summary": "The valence offsets were compared with published measurements on 103 pairs, whatever face was measured, and the conduction offsets on 40, many of them derived from measured gaps. They were 0.91 and 0.93 eV off (root mean square). Half of the valence offsets were within 0.38 eV, but 19 missed by over 1 eV, and the worst by 3.9 eV. Sorted afterwards, those with a face that is said to be made neutral by a partly filled plane, or with a warning of a field, did no better than predicting no change, and those with a gap of over 6 eV were about 1.2 eV off. The work and the dipole are unchecked. About a fifth of the library was added after this comparison: most of its magnets, ordered alloys and semimetals, every crystal of over 24 atoms, and those with Pr, Nd or a noble gas.", "properties": {"valence offset": {"bar": "missed, with a mean error in a change of 0.92 eV, against a bar of 0.35 and 1.76 for predicting no change", "least_change_taken_as_resolved": "0.95 eV"}, "conduction offset": {"bar": "missed, with a mean error in a change of 0.70 eV, against a bar of 0.35 and 1.42 for predicting no change", "least_change_taken_as_resolved": "0.95 eV"}}}, "known_limit": "Where our DFT code holds a lanthanide's 4f shell in the core, it uses pslibrary's PAW files with an added f projector. That projector was set by agreement with VASP, so a repeat in VASP isn't wholly independent. Our DFT code often warns that a k-mesh, which is shifted off Γ, lacks the crystal's symmetry. For 107 bulk crystals with that warning, the HSE06 gaps were within 0.1 eV of VASP's. Its effect on the slabs is untested.", "warnings": ["The 4f electrons of Ho are held in the core, as for a trivalent atom, by pslibrary's PAW files with an added f projector that was set by agreement with VASP.", "Nothing tests how far the two crystals would react in time, or whether this interface could be grown. Other faces, endings or oxygen contents can give very different values."], "substrate": {"formula": "RbHoS2", "space_group": "R-3m", "lattice_lengths_A": [4.022, 4.022, 22.815], "face": "(10-14)", "cells_in_the_ending": 1, "outer_planes_before_relaxing": "RbHoS, S at 0.5 Å, RbHoS at 3.1 Å", "on_the_relaxed_bare_face": "each element's outermost atom lies at a depth of 0.0 Å for Rb, 0.1 Å for S and 0.5 Å for Ho", "hse06_gap_eV": 3.16, "r2scan_rvv10_gap_without_spin_orbit_coupling_eV": 2.62, "spin_orbit_coupling_included": true, "bare_ionisation_energy_eV": 5.15, "bare_electron_affinity_eV": 2.0}, "film": {"formula": "SrS2", "space_group": "I4/mcm", "lattice_lengths_A": [6.103, 6.103, 7.635], "face": "(112)", "cells_in_the_ending": 1, "outer_planes_before_relaxing": "S, Sr₂S₂ at 0.7 Å, S at 1.4 Å, S at 2.9 Å", "on_the_relaxed_bare_face": "each element's outermost atom lies at a depth of 0.0 Å for S and 0.7 Å for Sr", "note": "The lattice lengths are the unstrained crystal's, and the bare levels the strained film's.", "hse06_gap_eV": 2.38, "r2scan_rvv10_gap_without_spin_orbit_coupling_eV": 1.68, "spin_orbit_coupling_included": true, "bare_ionisation_energy_eV": 4.41, "bare_electron_affinity_eV": 2.03}, "fit": "2 cells of SrS₂(112) on 3 of RbHoS₂(10-14), with [1-10] along [20-2-1], in 107.5 Å² and 168 atoms; the film is strained by +4.7% and +3.2% in the plane and −2.6% along its normal", "values": {"valence_offset_eV": 1.05, "conduction_offset_eV": 0.27, "work_of_separation_J_per_m2": 0.68, "shortest_distance_across_A": 2.76, "interface_dipole_eV": 0.31, "alignment": "staggered (type II), with the lower conduction edge in RbHoS₂ and the higher valence edge in SrS₂"}, "standard_errors": {}, "definitions": {"valence_offset_eV": "The film's valence edge less the substrate's.", "conduction_offset_eV": "The film's conduction edge less the substrate's.", "work_of_separation_J_per_m2": "The energy to part the interface into two relaxed slabs, with the film still strained.", "shortest_distance_across_A": "The shortest distance between an atom of the substrate and one of the film.", "interface_dipole_eV": "How far joining raises the film's levels against the substrate's, from where a common vacuum level puts them."}, "search": ["the learned potential PET-MAD, with D3's dispersion, relaxed 32 placings, and has a work of separation of 0.70 J/m² for this one", "RbHoS₂ ends, before relaxing and in one cell of its face, in RbHoS, S at 0.5 Å, RbHoS at 3.1 Å", "SrS₂ ends, before relaxing and in one cell of its face, in S, Sr₂S₂ at 0.7 Å, S at 1.4 Å, S at 2.9 Å", "the potential has no spin, and was given Y in place of Ho"], "other_endings": [], "bonding": "shortest distance across 2.76 Å (S–Ho, the film's atom first); contacts within 1.17 times their covalent radii and 0.7 Å of both atoms' shortest: S–Ho 1.9 per nm² at 2.76–2.83 Å, Sr–S 3.7 per nm² at 2.97–3.30 Å, S–Rb 5.6 per nm² at 3.23–3.76 Å, Sr–Rb 0.9 per nm² at 3.93 Å", "structure": {"cell_A": [[0.0, 8.911, 0.0], [-12.067, 0.0, 0.0], [0.0, 0.0, 51.84]], "symbols": "S Rb Ho S S Rb Ho S S Rb Ho S S Rb Ho S S Rb Ho S S Rb Ho S S Rb Ho S S Rb Ho S S Rb Ho S S Rb Ho S S Rb Ho S S Rb Ho S S Rb Ho S S Rb Ho S S Rb Ho S S Rb Ho S S Rb Ho S S Rb Ho S S Rb Ho S S Rb Ho S S Rb Ho S S Sr Sr S S S S Sr Sr S S S S Sr Sr S S S S Sr Sr S S S S Sr Sr S S S S Sr Sr S S S S Sr Sr S S S S Sr Sr S S S S Sr Sr S S S S Sr Sr S S S S Sr Sr S S S S Sr Sr S S S S Sr Sr S S S S Sr Sr S S S", "substrate_atoms": 84, "positions_from_the_learned_potential_A": [[-6.03, 0.57, 6.65], [-4.02, 6.81, 6.6], [-4.02, 2.3, 7.09], [-6.03, 4.21, 7.08], [-4.02, 2.39, 9.73], [-6.03, 8.68, 9.83], [-6.03, 4.3, 9.84], [-4.02, 6.14, 10.05], [-6.03, 4.25, 12.62], [-4.02, 1.65, 12.85], [-4.02, 6.1, 12.85], [-6.03, 7.96, 13.08], [-4.02, 6.06, 15.59], [-6.03, 3.46, 15.82], [-6.03, 7.92, 15.82], [-4.02, 0.86, 16.05], [-6.03, 7.88, 18.57], [-4.02, 5.28, 18.79], [-4.02, 0.82, 18.79], [-6.03, 2.68, 19.02], [-4.02, 0.77, 21.57], [-6.04, 7.13, 21.81], [-6.04, 2.6, 21.83], [-4.07, 4.5, 21.81], [-5.91, 2.68, 24.68], [-8.03, 0.08, 24.98], [-3.96, 4.63, 24.42], [-5.89, 6.41, 24.99], [-2.01, 0.57, 6.65], [-12.06, 6.81, 6.6], [-0.0, 2.3, 7.09], [-2.01, 4.21, 7.08], [-12.07, 2.39, 9.73], [-2.01, 8.68, 9.83], [-2.01, 4.3, 9.84], [-0.0, 6.14, 10.05], [-2.01, 4.25, 12.62], [-0.0, 1.65, 12.85], [-0.0, 6.1, 12.85], [-2.01, 7.96, 13.08], [-0.0, 6.06, 15.59], [-2.01, 3.46, 15.82], [-2.01, 7.92, 15.82], [-0.0, 0.86, 16.05], [-2.01, 7.88, 18.57], [-0.0, 5.28, 18.79], [-0.0, 0.82, 18.79], [-2.01, 2.68, 19.02], [-12.05, 0.77, 21.59], [-1.99, 7.1, 21.62], [-1.99, 2.63, 21.75], [-12.03, 4.5, 21.92], [-2.07, 2.72, 24.42], [-3.81, 0.11, 24.92], [-0.14, 4.61, 24.67], [-2.06, 6.4, 24.61], [-10.05, 0.57, 6.65], [-8.04, 6.81, 6.6], [-8.05, 2.3, 7.09], [-10.06, 4.21, 7.08], [-8.04, 2.39, 9.73], [-10.05, 8.68, 9.83], [-10.06, 4.3, 9.84], [-8.05, 6.14, 10.05], [-10.06, 4.25, 12.62], [-8.04, 1.65, 12.85], [-8.04, 6.1, 12.85], [-10.06, 7.96, 13.08], [-8.04, 6.06, 15.59], [-10.06, 3.46, 15.82], [-10.06, 7.92, 15.82], [-8.04, 0.86, 16.05], [-10.06, 7.88, 18.57], [-8.04, 5.28, 18.79], [-8.04, 0.82, 18.79], [-10.06, 2.68, 19.02], [-8.06, 0.78, 21.6], [-10.06, 7.11, 21.89], [-10.06, 2.64, 21.86], [-8.04, 4.49, 22.11], [-10.13, 2.69, 24.78], [-0.21, 0.11, 24.95], [-8.03, 4.58, 24.87], [-10.13, 6.36, 25.14], [-5.1, 4.52, 45.24], [-0.96, 6.71, 44.52], [-0.96, 2.33, 44.52], [-4.08, 7.91, 44.63], [-4.08, 1.13, 44.63], [-3.37, 4.52, 44.01], [-1.49, 0.06, 42.53], [-3.73, 2.3, 41.85], [-3.73, 6.74, 41.85], [-0.75, 3.46, 41.81], [-0.75, 5.57, 41.81], [-5.89, 0.06, 41.17], [-4.2, 4.52, 39.7], [-0.34, 6.76, 39.04], [-0.35, 2.27, 39.04], [-3.36, 7.92, 39.04], [-3.36, 1.12, 39.04], [-2.53, 4.52, 38.39], [-0.82, 0.06, 36.91], [-2.99, 2.31, 36.26], [-2.99, 6.73, 36.26], [-6.01, 3.46, 36.26], [-6.01, 5.57, 36.26], [-5.17, 0.06, 35.61], [-3.47, 4.52, 34.13], [-5.64, 6.76, 33.47], [-5.64, 2.27, 33.47], [-2.62, 7.92, 33.47], [-2.63, 1.12, 33.47], [-1.79, 4.52, 32.82], [-6.09, 0.07, 31.33], [-2.26, 2.3, 30.61], [-2.27, 6.74, 30.63], [-5.25, 3.45, 30.66], [-5.25, 5.57, 30.66], [-4.5, 0.08, 29.92], [-2.67, 4.51, 28.27], [-5.11, 6.72, 27.89], [-5.1, 2.35, 27.88], [-1.84, 7.93, 27.9], [-1.81, 1.14, 27.86], [-0.74, 4.48, 27.41], [-11.13, 4.52, 45.24], [-7.0, 6.71, 44.52], [-7.0, 2.33, 44.52], [-10.12, 7.91, 44.63], [-10.11, 1.13, 44.63], [-9.41, 4.52, 44.01], [-7.52, 0.06, 42.53], [-9.77, 2.3, 41.85], [-9.77, 6.74, 41.85], [-6.78, 3.46, 41.81], [-6.78, 5.57, 41.81], [-11.93, 0.06, 41.17], [-10.24, 4.52, 39.7], [-6.38, 6.76, 39.04], [-6.38, 2.27, 39.04], [-9.39, 7.92, 39.04], [-9.4, 1.12, 39.04], [-8.56, 4.52, 38.39], [-6.85, 0.06, 36.91], [-9.03, 2.31, 36.26], [-9.03, 6.73, 36.26], [-12.04, 3.46, 36.26], [-12.05, 5.57, 36.26], [-11.21, 0.06, 35.61], [-9.5, 4.52, 34.13], [-11.68, 6.76, 33.47], [-11.68, 2.27, 33.47], [-8.66, 7.92, 33.47], [-8.66, 1.12, 33.47], [-7.82, 4.52, 32.82], [-0.09, 0.06, 31.35], [-8.31, 2.28, 30.75], [-8.31, 6.75, 30.75], [-11.33, 3.44, 30.73], [-11.34, 5.56, 30.74], [-10.5, 0.07, 30.03], [-8.88, 4.5, 28.76], [-10.94, 6.74, 27.99], [-10.89, 2.3, 27.94], [-7.9, 7.94, 28.05], [-7.88, 1.15, 28.02], [-7.2, 4.51, 27.5]], "relaxed_positions_A": [[-6.03, 0.57, 6.65], [-4.02, 6.81, 6.6], [-4.02, 2.3, 7.09], [-6.03, 4.21, 7.08], [-4.02, 2.39, 9.73], [-6.03, 8.68, 9.83], [-6.03, 4.3, 9.84], [-4.02, 6.14, 10.05], [-6.03, 4.25, 12.62], [-4.02, 1.65, 12.85], [-4.02, 6.1, 12.85], [-6.03, 7.96, 13.08], [-4.02, 6.06, 15.59], [-6.03, 3.46, 15.82], [-6.03, 7.92, 15.82], [-4.02, 0.86, 16.05], [-6.03, 7.88, 18.57], [-4.02, 5.28, 18.79], [-4.02, 0.82, 18.79], [-6.03, 2.68, 19.02], [-4.03, 0.78, 21.56], [-6.05, 7.13, 21.79], [-6.05, 2.6, 21.8], [-4.06, 4.49, 21.81], [-5.92, 2.68, 24.66], [-8.03, 0.08, 24.94], [-3.96, 4.61, 24.39], [-5.9, 6.38, 24.97], [-2.01, 0.57, 6.65], [-12.06, 6.81, 6.6], [-0.0, 2.3, 7.09], [-2.01, 4.21, 7.08], [-12.07, 2.39, 9.73], [-2.01, 8.68, 9.83], [-2.01, 4.3, 9.84], [-0.0, 6.14, 10.05], [-2.01, 4.25, 12.62], [0.0, 1.65, 12.85], [0.0, 6.1, 12.85], [-2.01, 7.96, 13.08], [0.0, 6.06, 15.59], [-2.01, 3.46, 15.82], [-2.01, 7.92, 15.82], [0.0, 0.86, 16.05], [-2.01, 7.88, 18.57], [0.0, 5.28, 18.79], [0.0, 0.82, 18.79], [-2.01, 2.68, 19.02], [-12.05, 0.78, 21.58], [-1.99, 7.1, 21.61], [-1.99, 2.62, 21.73], [-12.04, 4.48, 21.93], [-2.07, 2.72, 24.41], [-3.82, 0.11, 24.88], [-0.15, 4.59, 24.63], [-2.07, 6.38, 24.61], [-10.05, 0.57, 6.65], [-8.04, 6.81, 6.6], [-8.05, 2.3, 7.09], [-10.06, 4.21, 7.08], [-8.04, 2.39, 9.73], [-10.05, 8.68, 9.83], [-10.06, 4.3, 9.84], [-8.05, 6.14, 10.05], [-10.06, 4.25, 12.62], [-8.04, 1.65, 12.85], [-8.04, 6.1, 12.85], [-10.06, 7.96, 13.08], [-8.04, 6.06, 15.59], [-10.06, 3.46, 15.82], [-10.06, 7.92, 15.82], [-8.04, 0.86, 16.05], [-10.06, 7.88, 18.57], [-8.04, 5.28, 18.79], [-8.04, 0.82, 18.79], [-10.06, 2.68, 19.02], [-8.06, 0.79, 21.59], [-10.06, 7.12, 21.88], [-10.06, 2.63, 21.84], [-8.04, 4.48, 22.11], [-10.13, 2.69, 24.76], [-0.21, 0.1, 24.92], [-8.03, 4.56, 24.84], [-10.13, 6.32, 25.13], [-5.08, 4.52, 45.21], [-0.95, 6.71, 44.5], [-0.95, 2.33, 44.5], [-4.07, 7.91, 44.61], [-4.06, 1.13, 44.61], [-3.36, 4.52, 43.98], [-1.48, 0.06, 42.5], [-3.72, 2.3, 41.83], [-3.72, 6.74, 41.82], [-0.73, 3.46, 41.78], [-0.73, 5.57, 41.78], [-5.88, 0.06, 41.14], [-4.19, 4.52, 39.67], [-0.33, 6.76, 39.02], [-0.33, 2.27, 39.02], [-3.34, 7.92, 39.02], [-3.35, 1.12, 39.02], [-2.51, 4.52, 38.37], [-0.8, 0.06, 36.89], [-2.98, 2.31, 36.23], [-2.98, 6.72, 36.23], [-5.99, 3.46, 36.23], [-6.0, 5.57, 36.23], [-5.16, 0.06, 35.58], [-3.45, 4.52, 34.1], [-5.63, 6.76, 33.45], [-5.63, 2.27, 33.45], [-2.61, 7.92, 33.45], [-2.61, 1.12, 33.45], [-1.77, 4.52, 32.8], [-6.08, 0.06, 31.31], [-2.25, 2.3, 30.59], [-2.27, 6.73, 30.61], [-5.24, 3.45, 30.64], [-5.24, 5.57, 30.65], [-4.49, 0.07, 29.89], [-2.68, 4.5, 28.26], [-5.11, 6.71, 27.86], [-5.1, 2.35, 27.84], [-1.84, 7.92, 27.88], [-1.81, 1.14, 27.84], [-0.75, 4.48, 27.39], [-11.12, 4.52, 45.21], [-6.98, 6.71, 44.5], [-6.98, 2.33, 44.5], [-10.1, 7.91, 44.61], [-10.1, 1.13, 44.61], [-9.39, 4.52, 43.98], [-7.51, 0.06, 42.5], [-9.75, 2.3, 41.83], [-9.75, 6.74, 41.82], [-6.77, 3.46, 41.78], [-6.76, 5.57, 41.78], [-11.91, 0.06, 41.14], [-10.22, 4.52, 39.67], [-6.36, 6.76, 39.02], [-6.36, 2.27, 39.02], [-9.38, 7.92, 39.02], [-9.38, 1.12, 39.02], [-8.54, 4.52, 38.37], [-6.83, 0.06, 36.89], [-9.01, 2.31, 36.23], [-9.01, 6.72, 36.23], [-12.03, 3.46, 36.23], [-12.03, 5.57, 36.23], [-11.19, 0.06, 35.58], [-9.48, 4.52, 34.1], [-11.66, 6.76, 33.45], [-11.66, 2.27, 33.45], [-8.64, 7.92, 33.45], [-8.65, 1.12, 33.45], [-7.81, 4.52, 32.8], [-0.08, 0.06, 31.32], [-8.3, 2.28, 30.72], [-8.31, 6.74, 30.71], [-11.33, 3.44, 30.71], [-11.34, 5.56, 30.73], [-10.5, 0.07, 29.99], [-8.88, 4.49, 28.74], [-10.95, 6.72, 27.96], [-10.89, 2.31, 27.91], [-7.9, 7.93, 28.02], [-7.88, 1.14, 27.99], [-7.2, 4.51, 27.47]], "largest_force_eV_per_A": 0.043}, "notes_on_the_results": {"warnings": ["In the slab of SrS₂, the elements' potentials have shifted from the bulk's by amounts that differ by 0.27 eV, and their mean places its edges."]}, "run_times": ["structure search with the learned potential PET-MAD and D3 (168 atoms): 170 s on 16 vCPUs (AMD EPYC).", "r²SCAN+rVV10 potentials and edges of a bulk crystal in our DFT code, 2 runs (4 to 6 atoms): 5 s each on 16 vCPUs (AMD EPYC).", "HSE06 band edges of a bulk crystal in our DFT code (4 atoms): 28 s on 16 vCPUs (Intel Xeon).", "HSE06 band edges of a bulk crystal in our DFT code (6 atoms): 10 s on 16 vCPUs (AMD EPYC).", "r²SCAN+rVV10 relaxation of a slab in our DFT code, 3 runs (84 to 168 atoms): 154 to 525 s each on 16 vCPUs (Intel Xeon).", "r²SCAN+rVV10 single point of a slab in our DFT code, 3 runs (84 to 168 atoms): 97 to 473 s each on 16 vCPUs (Intel Xeon)."]}